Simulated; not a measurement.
{"material": "Pbcm TlF(100) on Fm-3m Cs₂PbCl₆(100)", "family": "junctions of semiconductors and insulators", "design": {"substrate": "Cs2PbCl6", "film": "TlF", "fit": 1}, "method": "One abrupt interface between two stoichiometric slabs in vacuum, at 0 K, with the film strained to the substrate. Each crystal was relaxed beforehand in r²SCAN+rVV10 in VASP. The learned potential PET-MAD ranked its faces and endings, and with D3 chose the arrangement, and but for a ferromagnet set the film's thinning and inner displacements and each slab's far face, which DFT holds as they are. r²SCAN+rVV10 in our DFT code (PAW, 480 eV, dipole correction) relaxed up to 6 Å on each side of the interface, and the same atoms of each slab alone, for up to three pairs of endings. The values are those of the pair with the highest work of separation less what its two cuts cost in the potential. Band edges are those of the unstrained bulk crystals in HSE06, plus any spin–orbit shift from r²SCAN in VASP, lined up by the atoms' potentials in each slab's middle, and followed to the interface along any field there.", "check_against_measurements": {"summary": "The valence offsets were compared with published measurements on 103 pairs, whatever face was measured, and the conduction offsets on 40, many of them derived from measured gaps. They were 0.91 and 0.93 eV off (root mean square). Half of the valence offsets were within 0.38 eV, but 19 missed by over 1 eV, and the worst by 3.9 eV. Sorted afterwards, those with a face that is said to be made neutral by a partly filled plane, or with a warning of a field, did no better than predicting no change, and those with a gap of over 6 eV were about 1.2 eV off. The work and the dipole are unchecked. About a fifth of the library was added after this comparison: most of its magnets, ordered alloys and semimetals, every crystal of over 24 atoms, and those with Pr, Nd or a noble gas.", "properties": {"valence offset": {"bar": "missed, with a mean error in a change of 0.92 eV, against a bar of 0.35 and 1.76 for predicting no change", "least_change_taken_as_resolved": "0.95 eV"}, "conduction offset": {"bar": "missed, with a mean error in a change of 0.70 eV, against a bar of 0.35 and 1.42 for predicting no change", "least_change_taken_as_resolved": "0.95 eV"}}}, "known_limit": "An outer plane is only partly filled on Cs₂PbCl₆(100) (which keeps CsCl of a plane of Cs₂Cl₂). Such a face's bare levels may be far from a real surface's, and so may the line-up where the crystals hardly bond. The comparison with measurements didn't count these among its partly filled polar planes. Our DFT code often warns that a k-mesh, which is shifted off Γ, lacks the crystal's symmetry. For 107 bulk crystals with that warning, the HSE06 gaps were within 0.1 eV of VASP's. Its effect on the slabs is untested.", "warnings": ["Nothing tests whether the two crystals would react, or whether this interface could be grown. Other faces, endings or oxygen contents can give very different values."], "substrate": {"formula": "Cs2PbCl6", "space_group": "Fm-3m", "lattice_lengths_A": [10.377, 10.377, 10.377], "face": "(100)", "cells_in_the_ending": 1, "outer_planes_before_relaxing": "CsCl, PbCl₄ at 2.6 Å", "hse06_gap_eV": 2.42, "spin_orbit_coupling_included": true, "bare_ionisation_energy_eV": 6.81, "bare_electron_affinity_eV": 4.39}, "film": {"formula": "TlF", "space_group": "Pbcm", "lattice_lengths_A": [6.046, 5.356, 5.044], "face": "(100)", "cells_in_the_ending": 1, "outer_planes_before_relaxing": "Tl₂, F₂ at 0.8 Å, F₂ at 2.4 Å", "hse06_gap_eV": 3.49, "spin_orbit_coupling_included": true, "bare_ionisation_energy_eV": 6.15, "bare_electron_affinity_eV": 2.65}, "fit": "2 cells of TlF(100) on 1 of Cs₂PbCl₆(100), with [011] along [011], in 53.8 Å² and 84 atoms; the film is strained by +2.9% and −3.1% in the plane and +0.4% along its normal", "values": {"valence_offset_eV": 0.85, "conduction_offset_eV": 1.92, "work_of_separation_J_per_m2": 0.17, "shortest_distance_across_A": 3.36, "interface_dipole_eV": 0.18, "alignment": "staggered (type II), with the lower conduction edge in Cs₂PbCl₆ and the higher valence edge in TlF"}, "standard_errors": {}, "definitions": {"valence_offset_eV": "The film's valence edge less the substrate's.", "conduction_offset_eV": "The film's conduction edge less the substrate's.", "work_of_separation_J_per_m2": "The energy to part the interface into two relaxed slabs, with the film still strained.", "shortest_distance_across_A": "The shortest distance between an atom of the substrate and one of the film.", "interface_dipole_eV": "How far joining raises the film's levels against the substrate's, from where a common vacuum level puts them."}, "search": ["the learned potential PET-MAD, with D3's dispersion, relaxed 32 placings, and has a work of separation of 0.23 J/m² for this one", "Cs₂PbCl₆ ends, before relaxing and in one cell of its face, in CsCl, PbCl₄ at 2.6 Å", "TlF ends, before relaxing and in one cell of its face, in Tl₂, F₂ at 0.8 Å, F₂ at 2.4 Å"], "other_endings": [], "bonding": "shortest distance across 3.36 Å (F–Cl, the film's atom first); contacts within 1.17 times their covalent radii and 0.7 Å of both atoms' shortest: Tl–Cs 7.4 per nm² at 3.90–3.98 Å", "structure": {"cell_A": [[7.337, 0.0, 0.0], [0.0, 7.337, 0.0], [0.0, 0.0, 51.84]], "symbols": "Cs Cl Pb Cl Cl Cl Cl Cl Cs Cs Cl Pb Cl Cl Cl Cl Cl Cs Cs Cl Pb Cl Cl Cl Cl Cl Cs Cs Cl Pb Cl Cl Cl Cl Cl Cs Tl Tl F F F F Tl Tl Tl Tl F F F F Tl Tl Tl Tl F F F F Tl Tl Tl Tl F F F F Tl Tl Tl Tl F F F F Tl Tl Tl Tl F F F F Tl Tl", "substrate_atoms": 36, "positions_from_the_learned_potential_A": [[3.66, 7.33, 6.86], [3.67, 3.66, 6.56], [3.67, 3.66, 9.12], [1.88, 5.46, 9.14], [5.45, 1.86, 9.14], [1.89, 1.86, 9.14], [5.45, 5.46, 9.13], [3.67, 3.67, 11.66], [0.01, 3.66, 11.73], [3.67, 7.33, 11.8], [7.34, 7.33, 11.83], [0.0, 0.0, 14.38], [5.54, 1.8, 14.38], [1.8, 5.54, 14.38], [5.54, 5.54, 14.38], [1.8, 1.8, 14.38], [0.0, -0.0, 16.92], [3.67, -0.0, 16.97], [-0.0, 3.67, 16.97], [3.67, 3.67, 17.02], [3.67, 3.67, 19.56], [1.87, 5.47, 19.56], [5.47, 1.87, 19.56], [1.87, 1.87, 19.56], [5.47, 5.47, 19.56], [3.67, 3.67, 22.12], [0.01, 3.67, 22.09], [3.68, 0.0, 22.17], [7.33, 7.33, 22.25], [0.01, 0.01, 24.78], [5.54, 1.8, 24.82], [1.82, 5.55, 24.82], [5.54, 5.55, 24.85], [1.83, 1.79, 24.81], [0.0, 0.02, 27.43], [0.05, 3.66, 26.98], [0.05, 7.33, 45.27], [3.77, 7.28, 45.28], [1.8, 5.59, 44.52], [5.71, 5.36, 44.53], [3.87, 7.17, 42.85], [7.29, 0.09, 42.84], [5.61, 5.43, 42.1], [1.88, 5.49, 42.1], [0.03, 0.01, 39.18], [3.79, 7.25, 39.18], [1.72, 5.65, 38.43], [5.76, 5.28, 38.43], [3.93, 7.11, 36.75], [7.23, 0.15, 36.75], [5.63, 5.41, 36.0], [1.86, 5.51, 36.0], [0.02, 0.01, 33.1], [3.77, 7.27, 33.11], [1.78, 5.64, 32.36], [5.71, 5.35, 32.36], [3.87, 7.19, 30.68], [7.27, 0.1, 30.7], [5.58, 5.47, 29.91], [1.89, 5.53, 29.91], [3.72, 3.67, 45.27], [0.1, 3.61, 45.28], [5.47, 1.92, 44.52], [2.04, 1.69, 44.53], [0.2, 3.5, 42.85], [3.62, 3.76, 42.84], [1.94, 1.76, 42.1], [5.55, 1.82, 42.1], [3.7, 3.68, 39.18], [0.13, 3.58, 39.18], [5.39, 1.98, 38.43], [2.1, 1.61, 38.43], [0.27, 3.44, 36.75], [3.56, 3.81, 36.75], [1.96, 1.75, 36.0], [5.53, 1.84, 36.0], [3.7, 3.67, 33.08], [0.1, 3.6, 33.02], [5.43, 1.94, 32.37], [2.04, 1.65, 32.36], [0.19, 3.52, 30.59], [3.6, 3.76, 30.69], [1.95, 1.73, 29.9], [5.5, 1.81, 29.9]], "relaxed_positions_A": [[3.66, 7.33, 6.86], [3.67, 3.66, 6.56], [3.67, 3.66, 9.12], [1.88, 5.46, 9.14], [5.45, 1.86, 9.14], [1.89, 1.86, 9.14], [5.45, 5.46, 9.13], [3.67, 3.67, 11.66], [0.01, 3.66, 11.73], [3.67, 7.33, 11.8], [7.34, 7.33, 11.83], [0.0, 0.0, 14.38], [5.54, 1.8, 14.38], [1.8, 5.54, 14.38], [5.54, 5.54, 14.38], [1.8, 1.8, 14.38], [0.0, 0.0, 16.92], [3.67, 0.0, 16.97], [0.0, 3.67, 16.97], [3.67, 3.67, 17.02], [3.67, 3.67, 19.56], [1.87, 5.47, 19.56], [5.47, 1.87, 19.56], [1.87, 1.87, 19.56], [5.47, 5.47, 19.56], [3.67, 3.67, 22.11], [0.0, 3.67, 22.14], [3.67, -0.0, 22.19], [7.34, 7.34, 22.22], [0.01, 0.0, 24.77], [5.55, 1.8, 24.75], [1.81, 5.55, 24.75], [5.55, 5.54, 24.76], [1.81, 1.8, 24.74], [0.01, 0.01, 27.33], [0.04, 3.66, 27.0], [0.04, 7.34, 45.3], [3.76, 7.28, 45.31], [1.79, 5.6, 44.55], [5.7, 5.36, 44.55], [3.86, 7.18, 42.88], [7.28, 0.09, 42.87], [5.6, 5.44, 42.13], [1.87, 5.5, 42.12], [0.02, 0.02, 39.2], [3.78, 7.26, 39.2], [1.71, 5.66, 38.45], [5.76, 5.28, 38.46], [3.93, 7.12, 36.78], [7.22, 0.15, 36.78], [5.62, 5.42, 36.03], [1.85, 5.52, 36.03], [0.03, 0.0, 33.11], [3.76, 7.28, 33.13], [1.79, 5.62, 32.34], [5.67, 5.37, 32.34], [3.85, 7.21, 30.71], [7.28, 0.08, 30.7], [5.56, 5.48, 29.93], [1.91, 5.54, 29.93], [3.71, 3.67, 45.3], [0.09, 3.62, 45.31], [5.46, 1.93, 44.55], [2.03, 1.69, 44.55], [0.19, 3.51, 42.88], [3.62, 3.76, 42.87], [1.93, 1.77, 42.13], [5.54, 1.83, 42.12], [3.69, 3.68, 39.2], [0.12, 3.59, 39.2], [5.38, 1.99, 38.45], [2.09, 1.61, 38.46], [0.26, 3.45, 36.78], [3.55, 3.82, 36.78], [1.95, 1.75, 36.03], [5.52, 1.85, 36.03], [3.7, 3.66, 33.1], [0.1, 3.61, 33.03], [5.45, 1.92, 32.34], [2.01, 1.67, 32.34], [0.17, 3.54, 30.57], [3.61, 3.74, 30.7], [1.95, 1.75, 29.92], [5.51, 1.8, 29.92]], "largest_force_eV_per_A": 0.037}, "run_times": ["structure search with the learned potential PET-MAD and D3 (84 atoms): 148 s on 16 vCPUs (Intel Xeon).", "r²SCAN+rVV10 potentials and edges of a bulk crystal in our DFT code, 2 runs (8 to 9 atoms): 4 to 6 s each on 16 vCPUs (AMD EPYC).", "HSE06 band edges of a bulk crystal in our DFT code, 2 runs (8 to 9 atoms): 8 to 17 s each on 16 vCPUs (AMD EPYC, Intel Xeon).", "r²SCAN+rVV10 relaxation of a slab in our DFT code, 3 runs (36 to 84 atoms): 26 to 193 s each on 16 vCPUs (AMD EPYC, Intel Xeon).", "r²SCAN+rVV10 single point of a slab in our DFT code, 3 runs (36 to 84 atoms): 21 to 68 s each on 16 vCPUs (AMD EPYC)."]}